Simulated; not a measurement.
{"formula": "ScPuS3", "space_group": "Pnma", "property": "orbital make-up of the electronic states", "method": {"name": "r²SCAN, with Löwdin's projections of the states", "program": "our DFT code", "known_error": "In our tests on 61 crystals, our DFT code and VASP agreed within 0.05 eV on a centre and 1 point on a share nine times in ten, but another choice of orbitals often changes a share by 10 to 60% of itself, and typically moves a centre by 0.1 eV, or by 0.3 for an early metal's d and 0.7 for a metal's p."}, "notes": ["Our DFT code projects the states on free atoms' orbitals, made orthogonal by Löwdin's method, and our own script averages over energy, so counts and shares are approximate.", "A shell's centre is the mean energy of the middle 80% of its filled states, over all its element's atoms, and its marks are the means around their 10% and 90% points. Its count includes its share of the bonds, so a formally empty shell has one too.", "In reality the 5f states of Pu are much changed by spin–orbit coupling and by correlation, which are left out, so their figures are only a rough guide.", "The shares of the highest filled and the lowest empty state are means over any states that are degenerate with them. Those within 0.3 eV can differ, since a flatter band nearby can outweigh that state.", "The rest of the states lies in shells that aren't named, such as most elements' outer s, or in no orbital, as between the atoms. Most metals' empty p shells aren't projected on, so their neighbours' counts and shares take in part of that weight.", "The d shells of Sc and Pu are wide enough to take in part of the neighbours' states, so their weight in the filled states can be too high.", "The remaining notes are on the crystal's structure and ground state.", "A partly filled 5f shell has several states in r²SCAN, and a calculation can end in one that is up to 0.1 eV per atom above the lowest, with another gap and another ranking of the magnetic orders.", "r²SCAN puts the filled 5f levels of plutonium too high and the empty ones too low, so the real gap may be much wider than r²SCAN's.", "With spin–orbit coupling a gap in r²SCAN is usually too narrow, so it needn't be nearer the real one than the gap without.", "r²SCAN can choose the wrong magnetic order, or give one to a crystal that really has none."], "caution": "The crystal's structure or ground state is in some doubt; see the notes after the results.", "values": {"filled_shells": {"Sc 3d": {"electrons_per_atom": 1.6, "centre_eV": null, "lower_mark_eV": null, "upper_mark_eV": -1.8}, "Pu 6d": {"electrons_per_atom": 2.0, "centre_eV": null, "lower_mark_eV": null, "upper_mark_eV": -2.1}, "Pu 5f": {"electrons_per_atom": 5.3, "centre_eV": -0.96, "lower_mark_eV": -2.4, "upper_mark_eV": -0.1}, "S 3p": {"electrons_per_atom": 4.7, "centre_eV": -3.04, "lower_mark_eV": -4.6, "upper_mark_eV": -1.6}}, "shares_within_0.3_eV_of_the_valence_band_top_percent": {"Pu 5f": 90, "S 3p": 7, "Sc 3d": 1, "Pu 6d": 1, "the rest": 1}, "shares_within_0.3_eV_of_the_conduction_band_bottom_percent": {"Pu 5f": 89, "S 3p": 4, "Sc 3d": 3, "Pu 6d": 2, "the rest": 1}, "shares_of_the_highest_filled_state_percent": {"Pu 5f": 76, "S 3p": 21, "the rest": 2}, "shares_of_the_lowest_empty_state_percent": {"Pu 5f": 88, "Sc 3d": 7, "Pu 6d": 3, "S 3p": 1, "the rest": 1}, "other_spins_edge_below_the_valence_band_top_eV": 0.85, "other_spins_edge_above_the_conduction_band_bottom_eV": 0.77, "top_and_bottom_have_opposite_spins": false}, "structure": {"cell": {"a": 7.137, "b": 9.53, "c": 6.456}, "sites": [["Sc", "4a", 0, 0, 0], ["Pu", "4c", 0.099, 0.25, 0.4618], ["S", "4c", 0.4577, 0.25, 0.6337], ["S", "8d", 0.1875, 0.5656, 0.6784]], "relaxed_in": "r²SCAN", "starting_structure": "a guess, made by putting other elements into another crystal's structure, and relaxing or resizing it with learned potentials"}, "ground_state": {"method": "r²SCAN", "program": "our DFT code", "energy_above_hull_meV_per_atom": 11, "magnetic_order": "ferromagnetic", "kind_of_order_is_decided_in_this_method": false}, "notes_on_the_results": {"notes": ["Part of Sc 3d lies far down, among the s bands, which pull its lower mark down to −9.6 eV, and can pull its centre too, which comes out at −3.58 eV, so neither is given as a value.", "Part of Pu 6d lies far down, among the s bands, which pull its lower mark down to −12.7 eV, and can pull its centre too, which comes out at −5.36 eV, so neither is given as a value.", "Energies are from the valence-band top, and states are counted down to −12 eV, or −17 for Sc 3d, Pu 6d and S 3p. A shell may have gaps between its marks, so its centre is a mean and needn't be a level. Weight in a distant band can pull a mark far out, and the centre too.", "The remaining notes are on the crystal's structure and ground state.", "The ground state's moments on plutonium are the spins alone, without the orbital moments that spin–orbit coupling brings. The real moments on plutonium, and their order, may be quite different, or they may vanish.", "The magnetic order is undecided, since the lowest states are too close to rank with confidence.", "The gap depends on the order: in r²SCAN and on the same k-points, another state, with opposed spins and no net moment, has a gap that is 0.15 eV wider."]}, "run_times": {"this_property": ["Our DFT code, r²SCAN single point with density of states (20 atoms, 60 k-points, 432-point k-mesh for the density of states, spin-polarised): 57 s on 16 vCPUs (AMD EPYC)."]}}